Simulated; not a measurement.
{"series": "O replaced by 2 X (5.0 per nm²), on bare amorphous HfO₂", "what_changes": "the halogen X", "about": "These values are gathered from the members' own records, and the series may have further members that aren't given here. A pair of members is compared in the methods that have both. The methods disagree on it if two put it in opposite orders, each by more than any stated margin, and it's otherwise too close to tell if one is within that margin. Signs are counted likewise. A percentage is null where the mean size is within the margin. Agreement between methods doesn't show that they're right.", "quantities": [{"quantity": "the mean energy of O(surface) + 2 HX(g) → 2 X(surface) + H₂O(g), in eV", "methods_and_checks": ["r²SCAN+rVV10, on the lowest structures that a search on learned potentials and DFT's relaxations found. A mean or a change counts from the starting surface. RPBE, rev-vdW-DF2 and HSE06 are single points on the r²SCAN+rVV10 structures and lattice, and of those only rev-vdW-DF2 has dispersion. The cell keeps the untreated lattice, so a modified layer can be strained. Energies have no zero-point, thermal or spin–orbit terms, and none is a barrier. These values haven't been checked against measurements."], "members": [{"member": "F", "note": "Back bonds broken in the cell, besides those of the atoms that were exchanged: 1. Added atoms that lie beneath a neighbour: 1. Atoms other than H, N, O, S and halogens that lie over 1.2 Å from the starting places that they best match: 1 Hf (up to 3.5 Å). New bonds among the surface's own atoms: 1 Hf–O.", "r²SCAN+rVV10": -2.17, "RPBE": -1.64, "rev-vdW-DF2": -1.92, "HSE06": -1.92}, {"member": "Cl", "note": "Back bonds broken in the cell, besides those of the atoms that were exchanged: 4. Added atoms that lie beneath a neighbour: 1. Atoms other than H, N, O, S and halogens that lie over 1.2 Å from the starting places that they best match: 3 Hf (up to 4.8 Å; 1 lifted by over 1.5 Å, and at most 1.9). New bonds among the surface's own atoms: 4 Hf–O.", "r²SCAN+rVV10": -1.45, "RPBE": -0.67, "rev-vdW-DF2": -1.24, "HSE06": -1.15}, {"member": "Br", "note": "Back bonds broken in the cell, besides those of the atoms that were exchanged: 4. Added atoms that lie beneath a neighbour: 2. Atoms other than H, N, O, S and halogens that lie over 1.2 Å from the starting places that they best match: 1 Hf (up to 5.5 Å; 1 lifted by over 1.5 Å, and at most 3.5). New bonds among the surface's own atoms: 2 Hf–O.", "r²SCAN+rVV10": -1.35, "RPBE": -0.6, "rev-vdW-DF2": -1.14, "HSE06": -1.06}], "agreement": {"margin": 0.03, "all methods": {"on_each_member's_sign": {"agree": 3, "disagree": 0}, "on_each_pair's_order": {"agree": 3, "disagree": 0}}, "RPBE against r²SCAN+rVV10": {"on_each_member's_sign": {"agree": 3, "disagree": 0}, "on_each_pair's_order": {"agree": 3, "disagree": 0}, "mean_difference": 0.687, "mean_absolute_difference_as_percent_of_the_mean_size": 41.4, "mean_absolute_difference_in_changes_between_members_as_percent_of_their_mean_size": 30.5}, "rev-vdW-DF2 against r²SCAN+rVV10": {"on_each_member's_sign": {"agree": 3, "disagree": 0}, "on_each_pair's_order": {"agree": 3, "disagree": 0}, "mean_difference": 0.223, "mean_absolute_difference_as_percent_of_the_mean_size": 13.5, "mean_absolute_difference_in_changes_between_members_as_percent_of_their_mean_size": 4.9}, "HSE06 against r²SCAN+rVV10": {"on_each_member's_sign": {"agree": 3, "disagree": 0}, "on_each_pair's_order": {"agree": 3, "disagree": 0}, "mean_difference": 0.28, "mean_absolute_difference_as_percent_of_the_mean_size": 16.9, "mean_absolute_difference_in_changes_between_members_as_percent_of_their_mean_size": 6.1}}}, {"quantity": "the rise of the vacuum level over the slab's inside, in eV", "methods_and_checks": ["r²SCAN+rVV10, on the lowest structures that a search on learned potentials and DFT's relaxations found. A mean or a change counts from the starting surface. RPBE, rev-vdW-DF2 and HSE06 are single points on the r²SCAN+rVV10 structures and lattice, and of those only rev-vdW-DF2 has dispersion. The cell keeps the untreated lattice, so a modified layer can be strained. Energies have no zero-point, thermal or spin–orbit terms, and none is a barrier. These values haven't been checked against measurements. A rebuilt layer's shift of levels depends on the structure that its search ended in, which all the methods share. In 76 such layers a second search moved it by a mean 22% (0.24 eV) in r²SCAN+rVV10, and by up to 2 eV, with a change of sign. It moved 78 plain overlayers' shifts by a mean 4%, and seven of those by 0.05 to 0.5 eV."], "members": [{"member": "F", "r²SCAN+rVV10": 0.78, "RPBE": 0.77, "rev-vdW-DF2": 0.74, "HSE06": 0.84}, {"member": "Cl", "r²SCAN+rVV10": 1.47, "RPBE": 1.5, "rev-vdW-DF2": 1.35, "HSE06": 1.51}, {"member": "Br", "r²SCAN+rVV10": 1.12, "RPBE": 1.13, "rev-vdW-DF2": 0.98, "HSE06": 1.14}], "agreement": {"margin": 0.03, "all methods": {"on_each_member's_sign": {"agree": 3, "disagree": 0}, "on_each_pair's_order": {"agree": 3, "disagree": 0}}, "RPBE against r²SCAN+rVV10": {"on_each_member's_sign": {"agree": 3, "disagree": 0}, "on_each_pair's_order": {"agree": 3, "disagree": 0}, "mean_difference": 0.01, "mean_absolute_difference_as_percent_of_the_mean_size": 1.5, "mean_absolute_difference_in_changes_between_members_as_percent_of_their_mean_size": 5.8}, "rev-vdW-DF2 against r²SCAN+rVV10": {"on_each_member's_sign": {"agree": 3, "disagree": 0}, "on_each_pair's_order": {"agree": 3, "disagree": 0}, "mean_difference": -0.1, "mean_absolute_difference_as_percent_of_the_mean_size": 8.9, "mean_absolute_difference_in_changes_between_members_as_percent_of_their_mean_size": 14.5}, "HSE06 against r²SCAN+rVV10": {"on_each_member's_sign": {"agree": 3, "disagree": 0}, "on_each_pair's_order": {"agree": 3, "disagree": 0}, "mean_difference": 0.04, "mean_absolute_difference_as_percent_of_the_mean_size": 3.6, "mean_absolute_difference_in_changes_between_members_as_percent_of_their_mean_size": 5.8}}}, {"quantity": "the energy to take off HfX₄(g), in eV", "methods_and_checks": ["r²SCAN+rVV10. Each value is one local removal from the lowest structure that a search found, with ligands from within 5 Å. What stays behind was only relaxed, so a value is an upper bound, and can jump by several eV between members with the atom that was within reach and how well its hole heals. All the methods share those structures, so their agreement doesn't make such a jump a trend in etching. None has been checked against a measurement. RPBE, rev-vdW-DF2 and HSE06 are single points on the r²SCAN+rVV10 structures and lattice, and of those only rev-vdW-DF2 has dispersion. The cell keeps the untreated lattice, so a modified layer can be strained. Energies have no zero-point, thermal or spin–orbit terms, and none is a barrier."], "members": [{"member": "F", "note": "Bonds cut: 5 Hf–F. It had 4 of its 4 ligands already.", "r²SCAN+rVV10": 3.65, "RPBE": 1.1, "rev-vdW-DF2": 2.84, "HSE06": 2.46}, {"member": "Cl", "note": "Bonds cut: 1 Hf–O and 2 Hf–Cl. It had 4 of its 4 ligands already.", "r²SCAN+rVV10": 1.9, "RPBE": -0.13, "rev-vdW-DF2": 1.56, "HSE06": 0.84}, {"member": "Br", "note": "Bonds cut: 4 Hf–Br. It had 4 of its 4 ligands, but by the net change it left 1 of those behind, and took 1 from other atoms.", "r²SCAN+rVV10": 0.92, "RPBE": -0.69, "rev-vdW-DF2": 0.69, "HSE06": -0.02}], "agreement": {"margin": 0.03, "all methods": {"on_each_member's_sign": {"agree": 1, "disagree": 2}, "on_each_pair's_order": {"agree": 3, "disagree": 0}}, "RPBE against r²SCAN+rVV10": {"on_each_member's_sign": {"agree": 1, "disagree": 2}, "on_each_pair's_order": {"agree": 3, "disagree": 0}, "mean_difference": -2.06, "mean_absolute_difference_as_percent_of_the_mean_size": 95.7, "mean_absolute_difference_in_changes_between_members_as_percent_of_their_mean_size": 34.4}, "rev-vdW-DF2 against r²SCAN+rVV10": {"on_each_member's_sign": {"agree": 3, "disagree": 0}, "on_each_pair's_order": {"agree": 3, "disagree": 0}, "mean_difference": -0.46, "mean_absolute_difference_as_percent_of_the_mean_size": 21.3, "mean_absolute_difference_in_changes_between_members_as_percent_of_their_mean_size": 21.2}, "HSE06 against r²SCAN+rVV10": {"on_each_member's_sign": {"agree": 2, "disagree": 0, "too_close_to_tell": 1}, "on_each_pair's_order": {"agree": 3, "disagree": 0}, "mean_difference": -1.06, "mean_absolute_difference_as_percent_of_the_mean_size": 49.3, "mean_absolute_difference_in_changes_between_members_as_percent_of_their_mean_size": 9.2}}}]}